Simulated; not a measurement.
{"title": "Ordered monolayers of R–SH (R = 1H,1H,2H,2H-perfluorohexyl) on bare Ir(111)", "method": "Plane-wave PAW DFT in VASP 6.6.1, at 0 K with no vibrations. rev-vdW-DF2 relaxed the structures, and r²SCAN+rVV10, optB88-vdW and BEEF-vdW are single points on those. The three vdW-DFs use VASP's recommended PAW datasets at 500 eV, and r²SCAN+rVV10 harder ones at 600 eV. The single points have real-space projectors, a dipole correction and on a metal a finer mesh of k-points than the relaxations. Smearing is Gaussian, of 0.15 eV on a metal and otherwise 0.03, and energies are extrapolated to none. At each density, rigid molecules with extended chains were packed from random starts, the learned potential PET-MAD-S with D3 relaxed and varied the best of those, and DFT relaxed the lowest few. The free molecule is the lowest of up to four conformers, with its chain extended.", "known_errors": "This kind of calculation missed our marks against measured monolayers, each of which was compared at its measured density, or else at the one with the lowest energy per molecule. For 33 layers the change of work function was off by 0.5 to 0.6 eV (69 to 87%, by the functional), mostly too negative, which is about as poor as guessing one value. Only 8 of those were measured from a clean face, and there rev-vdW-DF2 was off by 0.4 eV (56%). The tilts of 22 were off by 23° (109%), mostly too large. The thicknesses of 13 were off by 18%, and the densities of 18 by 19%, both mostly too small. The energies are unchecked. A second, harder search of 55 random layers found a packing over 0.1 eV lower for 3 of them, by up to 0.3 eV (16%). It moved their changes of work function, which depend strongly on the packing, by about 0.14 eV (12%) on average, and by up to 1.6 eV. Finer k-points moved 16 layers' energies by at most 0.02 eV (0.3% on average). The layer is a perfect crystal with at most three molecules in its cell, on a flat face. So small a cell can space the heads unevenly, which overstates a layer's crowding. A real layer has disordered chains, domains and pinholes, and may rebuild the face, as thiolates do on Cu, Ag and Au by binding adatoms. The search started from the stated form of the head, with acidic protons free to move, so another form may be lower. No barrier to forming the layer, or to its falling apart, was calculated. The energies leave out the entropy that a gas loses on binding, and any solvent, so they don't by themselves say which density forms. ", "face": {"name": "bare Ir(111)", "made": "The slab was cut from the bulk crystal, with 4 atomic layers. The lowest 2 are held at the bulk's places. It keeps the lattice constants of r²SCAN+rVV10, and was relaxed again in each layer's own cell."}, "molecule": {"formula": "C₆H₅F₉S", "smiles": "SCCC(F)(F)C(F)(F)C(F)(F)C(F)(F)F", "R": "1H,1H,2H,2H-perfluorohexyl"}, "equation": "R–SH → RS* + ½ H₂", "notation": "* marks what is on the face, and a negative energy is downhill from the clean face and the gas. A tilt is from the face's normal, and the thickness runs from the clean face's highest atom to each molecule's highest, both other than H, and is averaged over the cell's molecules. The change of work function is that of the vacuum level over the face, against that under the slab.", "layers": [{"molecules_per_nm²": 3.14, "area_per_molecule_Å²": 31.8, "molecules_in_the_cell": 2, "k_points": "4×8", "energy_of_the_equation_per_molecule_eV": {"rev-vdW-DF2": -2.17, "r²SCAN+rVV10": -2.44, "optB88-vdW": -2.35, "BEEF-vdW": -1.8}, "energy_per_area_in_rev-vdW-DF2_eV_per_nm²": -6.8, "change_of_work_function_eV": {"rev-vdW-DF2": -0.54, "r²SCAN+rVV10": -0.52, "optB88-vdW": -0.5, "BEEF-vdW": -0.39}, "work_function_of_the_clean_slab_eV": {"rev-vdW-DF2": 5.79, "r²SCAN+rVV10": 5.64, "optB88-vdW": 5.78, "BEEF-vdW": 5.72}, "tilt_of_each_tail_degrees": [46, 43], "thickness_Å": 8.6, "gauche_bonds_within_the_cell's_tails": 0, "each_molecule's_bonds_to_the_face_Å": ["S–Ir 2.34, S–Ir 2.35, S–Ir 2.97", "S–Ir 2.34, S–Ir 2.34, S–Ir 2.98"], "packings_relaxed_with_the_potential": 80, "DFT's_other_packings_above_it_eV_per_molecule": [0.01, 0.13]}, {"molecules_per_nm²": 2.62, "area_per_molecule_Å²": 38.2, "molecules_in_the_cell": 1, "k_points": "6×8", "energy_of_the_equation_per_molecule_eV": {"rev-vdW-DF2": -2.24, "r²SCAN+rVV10": -2.46, "optB88-vdW": -2.39, "BEEF-vdW": -1.88}, "energy_per_area_in_rev-vdW-DF2_eV_per_nm²": -5.9, "change_of_work_function_eV": {"rev-vdW-DF2": -0.54, "r²SCAN+rVV10": -0.51, "optB88-vdW": -0.49, "BEEF-vdW": -0.4}, "work_function_of_the_clean_slab_eV": {"rev-vdW-DF2": 5.79, "r²SCAN+rVV10": 5.65, "optB88-vdW": 5.77, "BEEF-vdW": 5.72}, "tilt_of_each_tail_degrees": [52], "thickness_Å": 7.7, "gauche_bonds_within_the_cell's_tails": 0, "each_molecule's_bonds_to_the_face_Å": ["S–Ir 2.35, S–Ir 2.35, S–Ir 2.99"], "packings_relaxed_with_the_potential": 57, "DFT's_other_packings_above_it_eV_per_molecule": [0.0, 0.06]}, {"molecules_per_nm²": 2.24, "area_per_molecule_Å²": 44.6, "molecules_in_the_cell": 1, "k_points": "7×7", "energy_of_the_equation_per_molecule_eV": {"rev-vdW-DF2": -2.18, "r²SCAN+rVV10": -2.43, "optB88-vdW": -2.32, "BEEF-vdW": -1.78}, "energy_per_area_in_rev-vdW-DF2_eV_per_nm²": -4.9, "change_of_work_function_eV": {"rev-vdW-DF2": -0.49, "r²SCAN+rVV10": -0.46, "optB88-vdW": -0.46, "BEEF-vdW": -0.36}, "work_function_of_the_clean_slab_eV": {"rev-vdW-DF2": 5.79, "r²SCAN+rVV10": 5.64, "optB88-vdW": 5.78, "BEEF-vdW": 5.72}, "tilt_of_each_tail_degrees": [62], "thickness_Å": 6.9, "gauche_bonds_within_the_cell's_tails": 0, "each_molecule's_bonds_to_the_face_Å": ["S–Ir 2.34, S–Ir 2.35, S–Ir 2.96"], "packings_relaxed_with_the_potential": 53, "DFT's_other_packings_above_it_eV_per_molecule": [0.03, 0.06]}], "between_the_densities": {"molecules_per_nm²_with_the_lowest_energy_per_molecule": {"rev-vdW-DF2": 2.62, "r²SCAN+rVV10": 2.62, "optB88-vdW": 2.62, "BEEF-vdW": 2.62}, "one_density_is_within_0.05_eV_of_the_lowest_in_every_method": true, "energy_of_each_added_molecule_eV": {"from 2.24 to 2.62 per nm²": {"rev-vdW-DF2": -2.6, "r²SCAN+rVV10": -2.6, "optB88-vdW": -2.8, "BEEF-vdW": -2.5}, "from 2.62 to 3.14 per nm²": {"rev-vdW-DF2": -1.8, "r²SCAN+rVV10": -2.3, "optB88-vdW": -2.1, "BEEF-vdW": -1.4}}, "note": "An added molecule's energy is a small difference between two layers, which magnifies their errors several times."}, "structure_of_one_layer": {"molecules_per_nm²": 3.14, "cell_Å": [[1.355, 11.739, 0.0], [-5.422, 0.0, 0.0], [0.0, 0.0, 36.0]], "atoms_Å": ["Ir -1.36 8.61 1.00 held", "Ir 0.00 7.83 3.21 held", "Ir -4.07 7.05 5.43", "Ir -2.71 6.26 7.62", "Ir -2.71 10.96 1.00 held", "Ir -1.36 10.17 3.21 held", "Ir -0.00 9.38 5.44", "Ir -4.06 8.62 7.73", "Ir -4.07 8.61 1.00 held", "Ir -2.71 7.83 3.21 held", "Ir -1.36 7.05 5.42", "Ir -0.01 6.22 7.60", "Ir 0.00 10.96 1.00 held", "Ir -4.07 10.17 3.21 held", "Ir -2.71 9.38 5.47", "Ir -1.37 8.62 7.72", "Ir -2.71 1.57 1.00 held", "Ir -1.36 0.78 3.21 held", "Ir 0.00 -0.01 5.41", "Ir -2.71 10.98 7.62", "Ir -4.07 3.91 1.00 held", "Ir -2.71 3.13 3.21 held", "Ir -1.36 2.35 5.42", "Ir 0.04 1.54 7.61", "Ir 0.00 1.57 1.00 held", "Ir -4.07 0.78 3.21 held", "Ir -2.71 0.01 5.44", "Ir 0.01 10.99 7.60", "Ir -1.36 3.91 1.00 held", "Ir 0.00 3.13 3.21 held", "Ir -4.06 2.34 5.41", "Ir -2.71 1.55 7.71", "Ir -2.71 6.26 1.00 held", "Ir -1.36 5.48 3.21 held", "Ir -0.01 4.68 5.42", "Ir -4.10 3.94 7.59", "Ir 0.00 6.26 1.00 held", "Ir -4.07 5.48 3.21 held", "Ir -2.71 4.69 5.43", "Ir -1.36 3.93 7.71", "S -0.01 8.39 9.62", "C 0.05 9.92 10.65", "C -1.28 10.15 11.37", "C -1.09 11.22 12.43", "F -0.56 12.37 11.86", "F -0.19 10.79 13.39", "C -2.39 11.63 13.17", "F -3.24 12.16 12.22", "F -2.95 10.50 13.68", "C -2.24 12.68 14.32", "F -1.70 13.82 13.81", "F -1.40 12.17 15.28", "C -3.55 13.08 15.06", "F -3.25 14.03 15.98", "F -4.45 13.61 14.19", "F -4.09 12.02 15.69", "H 0.87 9.73 11.36", "H 0.32 10.79 10.02", "H -1.63 9.23 11.87", "H -2.05 10.48 10.65", "S -1.87 2.65 9.60", "C -3.23 3.41 10.60", "C -2.62 4.45 11.54", "C -3.70 5.18 12.31", "F -4.58 4.30 12.91", "F -4.45 5.97 11.46", "C -3.11 6.10 13.42", "F -2.50 5.30 14.35", "F -2.14 6.89 12.83", "C -4.11 7.05 14.15", "F -5.23 6.36 14.50", "F -4.46 8.05 13.30", "C -3.54 7.70 15.46", "F -4.36 8.72 15.83", "F -3.49 6.80 16.46", "F -2.30 8.20 15.25", "H -3.98 3.87 9.93", "H -3.71 2.58 11.14", "H -2.05 5.19 10.96", "H -1.93 3.97 12.26"]}, "run_times": ["rev-vdW-DF2 relaxation of a molecule in VASP, with the learned potential PET-MAD-S choosing the steps (21 atoms): 427 s on 32 vCPUs (AMD EPYC).", "single points of a molecule in VASP, in rev-vdW-DF2, optB88-vdW, BEEF-vdW (21 atoms): 1,040 s on 32 vCPUs (AMD EPYC).", "single points of a molecule in VASP, in r²SCAN+rVV10 (21 atoms): 209 s on 32 vCPUs (AMD EPYC).", "rev-vdW-DF2 relaxation of a molecule in VASP, with the learned potential PET-MAD-S choosing the steps (2 atoms): 160 s on 8 vCPUs (AMD EPYC).", "single points of a molecule in VASP, in rev-vdW-DF2, optB88-vdW, BEEF-vdW (2 atoms): 206 s on 8 vCPUs (AMD EPYC).", "single points of a molecule in VASP, in r²SCAN+rVV10 (2 atoms): 183 s on 8 vCPUs (AMD EPYC).", "search over packings with the learned potential PET-MAD-S and D3 (80 atoms): 469 s on 32 vCPUs (AMD EPYC).", "rev-vdW-DF2 relaxation in VASP, with the learned potential PET-MAD-S choosing the steps, 3 runs (80 atoms): 2,842 to 2,909 s each on 32 vCPUs (AMD EPYC, Intel Xeon).", "rev-vdW-DF2 relaxation in VASP, with the learned potential PET-MAD-S choosing the steps, 13 runs (24 to 48 atoms): 729 to 2,659 s each on 16 vCPUs (AMD EPYC, Intel Xeon).", "single points in VASP, in rev-vdW-DF2, optB88-vdW, BEEF-vdW, 2 runs (80 atoms): 5,233 to 5,683 s each on 32 vCPUs (AMD EPYC).", "single points in VASP, in rev-vdW-DF2, optB88-vdW, BEEF-vdW, 6 runs (24 to 48 atoms): 1,918 to 4,821 s each on 16 vCPUs (AMD EPYC).", "single points in VASP, in r²SCAN+rVV10, 6 runs (24 to 80 atoms): 3,599 to 10,034 s each on 32 vCPUs (AMD EPYC, Intel Xeon).", "single points in VASP, in rev-vdW-DF2, with spin (80 atoms): 902 s on 32 vCPUs (Intel Xeon).", "search over packings with the learned potential PET-MAD-S and D3, 2 runs (44 to 48 atoms): 262 to 296 s each on 16 vCPUs (AMD EPYC).", "single points in VASP, in rev-vdW-DF2, with spin, 2 runs (44 to 48 atoms): 667 to 1,605 s each on 16 vCPUs (AMD EPYC)."]}